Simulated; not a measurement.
{"material": "Pbcn Mo₂C(101) on C2/c Y₂SiO₅(10-1)", "family": "metals on semiconductors and insulators", "design": {"substrate": "Y2SiO5", "film": "Mo2C", "fit": 1}, "method": "One abrupt interface between two stoichiometric slabs in vacuum, at 0 K, with the film strained to the substrate. Indices are on the axes of each space group's standard setting. Each crystal was relaxed beforehand in r²SCAN+rVV10 in VASP. The learned potential PET-MAD ranked its faces and endings, and with D3 chose the arrangement, and but for magnetic metals and some other magnets set the film's thinning and inner displacements and each slab's far face, which DFT holds as they are. r²SCAN+rVV10 in our DFT code (PAW, 480 eV, dipole correction) relaxed up to 6 Å on each side of the interface, and the same atoms of each slab alone, for up to three pairs of endings. The values are those of the pair with the highest work of separation less the cost of its two cuts, which is the potential's less what the bare slabs gain in DFT. Band edges are those of the unstrained bulk crystals in HSE06, plus any spin–orbit shift from r²SCAN in VASP, lined up by the atoms' potentials in each slab's middle, and followed to the interface along any field there.", "check_against_measurements": {"summary": "The barriers were compared with published measurements on 249 pairs, whatever face was measured and with a pair's two barriers related by its measured gap, and were 0.45 eV off for electrons and 0.53 for holes (root mean square), with the largest misses on wide gaps. Their differences between two substrates under one metal beat predicting none, though for electrons only narrowly without the gaps of over 5 eV, but those between two metals on one substrate didn't: they were 0.44 eV off against 0.38, though 70% of those measured at 0.2 eV or more had the right sign. The works were compared with those of 62 pairs, mostly from liquid drops on ceramics or glass and then raised by 28% (the median by which the solid metals' calculated surface energies exceed their liquids' measured surface tensions), and were 0.76 J/m² too high on average, most of all on nitrides, SiC and diamond, and their differences were worse than predicting none (1.04 against 0.54 J/m²). The dipole is unchecked. Where two metals' barriers were calculated to differ by 0.65 eV or more, the measured difference was typically a third of that, so a ranking of metals is the calculation's, and may not hold in real contacts. The 25 electron barriers that were calculated at 0.6 eV or less, with 1.5 eV or more for holes, were 0.5 eV too low on average. About a fifth of the library was added after this comparison: most of its magnets, ordered alloys and semimetals, every crystal of over 24 atoms, and those with Pr, Nd or a noble gas. Eleven electron barriers with those metals, seven of them Cr's, were then 0.77 eV off, or 0.43 without Cr on BN, which was 2.2 eV too low. Three more were stopped unfinished.", "properties": {"electron barrier": {"bar": "missed, with an error in a change of substrate of 0.63 eV, against a bar of 0.40 and 1.31 for predicting no change", "least_change_taken_as_resolved": "0.65 eV"}, "hole barrier": {"bar": "missed, with an error in a change of substrate of 0.80 eV, against a bar of 0.40 and 1.71 for predicting no change", "least_change_taken_as_resolved": "0.8 eV"}}, "failed": {"a barrier's change between two metals on one substrate": "an error of 0.44 eV, against a bar of 0.40 and 0.38 for predicting no change", "work of separation": "an error in a change of 1.04 J/m², against a bar of 0.45 and 0.54 for predicting no change"}}, "known_limit": "Against measurements of liquid metals on crystals with a gap, this method's works of separation did worse than predicting no change. They are those of ideal, clean faces, and can be many times the measured ones, above all on diamond, SiC and nitrides. Our DFT code often warns that a k-mesh, which is shifted off Γ, lacks the crystal's symmetry. For 107 bulk crystals with that warning, the HSE06 gaps were within 0.1 eV of VASP's. Its effect on the slabs is untested.", "warnings": ["Only those faces of Y₂SiO₅ that have small cells were tried, so it may have one of lower energy.", "Nothing tests how far the two crystals would react in time, or whether this interface could be grown. Other faces, endings or oxygen contents can give very different values."], "substrate": {"formula": "Y2SiO5", "space_group": "C2/c", "lattice_lengths_A": [14.412, 6.704, 10.377], "face": "(10-1)", "cells_in_the_ending": 1, "outer_planes_before_relaxing": "O₄, Y₂ at 0.4 Å, Si₂O₂ at 1.0 Å, Y₂O₂ at 1.7 Å", "on_the_relaxed_bare_face": "each element's outermost atom lies at a depth of 0.0 Å for O, 0.7 Å for Y and 0.9 Å for Si", "hse06_gap_eV": 6.56, "r2scan_rvv10_gap_without_spin_orbit_coupling_eV": 5.42, "spin_orbit_coupling_included": true, "bare_ionisation_energy_eV": 8.18, "bare_electron_affinity_eV": 1.62}, "film": {"formula": "Mo2C", "space_group": "Pbcn", "lattice_lengths_A": [4.721, 6.046, 5.207], "face": "(101)", "cells_in_the_ending": 1, "outer_planes_before_relaxing": "Mo, Mo₂C₂ at 1.3 Å, Mo₂ at 1.7 Å, Mo₂C₂ at 3.1 Å (the cut goes through a plane of Mo₂C₂, and leaves it partly filled, with Mo)", "on_the_relaxed_bare_face": "each element's outermost atom lies at a depth of 0.0 Å for Mo and 0.7 Å for C", "note": "The lattice lengths are the unstrained crystal's, and the bare levels the strained film's.", "bare_work_function_eV": 4.02}, "fit": "2 cells of Mo₂C(101) on 1 of Y₂SiO₅(10-1), with [10-1] along [010], in 83.7 Å² and 212 atoms; the film is strained by +3.3% and −4.6% in the plane and +0.5% along its normal", "values": {"electron_barrier_eV": 1.78, "hole_barrier_eV": 4.78, "work_of_separation_J_per_m2": 1.96, "shortest_distance_across_A": 2.03, "interface_dipole_eV": 0.62}, "standard_errors": {"work_of_separation_J_per_m2": 0.05, "electron_barrier_eV": 0.12, "hole_barrier_eV": 0.12, "interface_dipole_eV": 0.38, "shortest_distance_across_A": 0.04}, "definitions": {"electron_barrier_eV": "The substrate's conduction edge less the Fermi level.", "hole_barrier_eV": "The Fermi level less the substrate's valence edge.", "work_of_separation_J_per_m2": "The energy to part the interface into two relaxed slabs, with the film still strained.", "shortest_distance_across_A": "The shortest distance between an atom of the substrate and one of the film.", "interface_dipole_eV": "How far joining raises the film's levels against the substrate's, from where a common vacuum level puts them.", "standard_errors": "Rough allowances for tied endings, a field in a slab, charge in r²SCAN's bands or a semimetal's gap on the k-mesh. They aren't statistical, and leave out the method's own error."}, "search": ["the learned potential PET-MAD, with D3's dispersion, relaxed 96 placings of 6 pairs of endings, and has a work of separation of 1.94 J/m² for this one", "Y₂SiO₅ ends, before relaxing and in one cell of its face, in O₄, Y₂ at 0.4 Å, Si₂O₂ at 1.0 Å, Y₂O₂ at 1.7 Å", "Mo₂C ends, before relaxing and in one cell of its face, in Mo, Mo₂C₂ at 1.3 Å, Mo₂ at 1.7 Å, Mo₂C₂ at 3.1 Å (the cut goes through a plane of Mo₂C₂, and leaves it partly filled, with Mo)"], "other_endings": ["in the same DFT with Y₂SiO₅ ending in O₂, Y₂O₂ at 0.4 Å, Si₂O₂ at 1.2 Å, Y₂O₂ at 1.8 Å, which ranks 0.02 J/m² behind: electron barrier 2.02 eV, hole barrier 4.54 eV, dipole +1.38 eV and work of separation 2.06 J/m², with a bare ionisation energy of 7.17 eV for Y₂SiO₅ and Mo–O nearest across (its joined cell's furthest atom, of O, moved 1.03 Å)", "in the same DFT with Mo₂C ending in Mo₂C₂, Mo₂ at 0.6 Å, Mo₂C₂ at 1.9 Å, Mo₂ at 2.3 Å, which ranks 0.09 J/m² behind: electron barrier 2.36 eV, hole barrier 4.20 eV, dipole +0.32 eV and work of separation 1.74 J/m², with a bare work function of 4.30 eV for Mo₂C and Mo–O nearest across (its joined cell's furthest atom, of O, moved 0.69 Å)", "another pair of endings ties with the first, in this ranking or in the potential's alone, so its values could have come first"], "bonding": "shortest distance across 2.03 Å (Mo–O, the film's atom first); contacts within 1.17 times their covalent radii and 0.7 Å of both atoms' shortest: Mo–O 10.8 per nm² at 2.03–2.51 Å, C–Y 2.4 per nm² at 2.42–2.43 Å, Mo–Y 2.4 per nm² at 3.10–3.67 Å", "structure": {"cell_A": [[6.704, 0.0, 0.0], [0.0, 12.488, 0.0], [0.0, 0.0, 46.08]], "symbols": "O O O O Y Y O O Si Si Y Y O O O O O O O O Y Y Si Si O O Y Y O O O O O O O O Y Y O O Si Si Y Y O O O O O O O O Y Y Si Si O O Y Y O O O O O O O O Y Y O O Si Si Y Y O O O O O O O O Y Y Si Si O O Y Y O O O O O O O O Y Y O O Si Si Y Y O O O O O O O O Y Y Si Si O O Y Y O O O O Mo C C Mo Mo Mo Mo C C Mo Mo Mo Mo C C Mo Mo Mo Mo C C Mo Mo Mo Mo C C Mo Mo Mo Mo C C Mo Mo Mo Mo C C Mo Mo Mo Mo C C Mo Mo Mo Mo C C Mo Mo Mo Mo C C Mo Mo Mo Mo C C Mo Mo Mo Mo C C Mo Mo Mo Mo C C Mo Mo Mo Mo C C Mo Mo Mo", "substrate_atoms": 128, "positions_from_the_learned_potential_A": [[1.58, 6.9, 7.01], [1.78, 0.65, 7.0], [0.39, 9.42, 6.84], [2.98, 3.18, 6.87], [1.71, 4.81, 7.57], [1.65, 11.05, 7.56], [3.74, 10.59, 7.8], [6.33, 4.35, 7.8], [0.77, 8.1, 7.71], [2.59, 1.86, 7.72], [5.97, 2.32, 8.51], [4.08, 8.55, 8.51], [1.82, 8.75, 8.83], [1.52, 2.51, 8.83], [3.91, 1.32, 8.55], [6.14, 7.56, 8.53], [6.33, 0.09, 9.2], [3.73, 6.33, 9.2], [1.38, 5.3, 9.78], [1.97, 11.54, 9.78], [4.23, 11.78, 9.61], [5.83, 5.54, 9.6], [2.75, 5.92, 10.44], [0.6, 12.17, 10.44], [5.97, 3.35, 10.39], [4.09, 9.59, 10.39], [1.71, 9.34, 10.97], [1.65, 3.1, 10.97], [3.37, 4.61, 11.17], [6.68, 10.86, 11.17], [2.44, 7.16, 11.41], [0.92, 0.92, 11.41], [4.31, 12.09, 11.93], [5.74, 5.85, 11.92], [3.34, 2.12, 12.21], [0.01, 8.36, 12.21], [4.99, 9.9, 12.4], [5.06, 3.65, 12.4], [0.65, 3.32, 12.88], [2.7, 9.57, 12.88], [3.96, 0.81, 12.95], [6.09, 7.05, 12.95], [2.5, 7.41, 13.62], [0.85, 1.17, 13.62], [5.29, 1.43, 13.7], [4.77, 7.67, 13.7], [0.44, 6.56, 14.1], [2.91, 0.32, 14.1], [2.91, 5.28, 14.3], [0.44, 11.52, 14.3], [4.77, 10.41, 14.7], [5.29, 4.16, 14.7], [0.85, 4.43, 14.77], [2.5, 10.67, 14.77], [6.09, 11.03, 15.45], [3.96, 4.79, 15.45], [2.7, 8.52, 15.52], [0.65, 2.27, 15.52], [5.06, 1.94, 16.0], [4.99, 8.19, 16.0], [0.01, 9.72, 16.19], [3.34, 3.47, 16.19], [5.72, 12.25, 16.44], [4.33, 6.0, 16.44], [0.98, 4.72, 17.03], [2.37, 10.96, 17.03], [6.7, 7.25, 17.28], [3.36, 1.0, 17.28], [1.64, 2.53, 17.47], [1.71, 8.78, 17.47], [4.0, 8.45, 17.95], [6.06, 2.2, 17.95], [0.61, 5.93, 18.02], [2.74, 12.18, 18.02], [5.86, 0.05, 18.69], [4.2, 6.29, 18.69], [1.94, 6.56, 18.76], [1.41, 0.31, 18.76], [3.79, 11.69, 19.17], [6.27, 5.44, 19.17], [6.27, 10.4, 19.37], [3.79, 4.16, 19.37], [1.41, 3.05, 19.77], [1.94, 9.29, 19.77], [4.2, 9.55, 19.84], [5.86, 3.31, 19.84], [2.74, 3.67, 20.51], [0.61, 9.91, 20.51], [6.06, 1.16, 20.58], [4.0, 7.4, 20.58], [1.71, 7.07, 21.06], [1.64, 0.82, 21.06], [3.36, 2.36, 21.27], [0.01, 8.61, 21.31], [2.36, 4.9, 21.49], [0.98, 11.13, 21.5], [4.33, 9.82, 22.1], [5.75, 3.57, 22.12], [3.32, 12.35, 22.34], [0.07, 6.08, 22.5], [4.94, 7.62, 22.53], [5.06, 1.38, 22.5], [0.67, 1.08, 23.1], [2.67, 7.41, 23.08], [3.95, 11.03, 23.06], [6.03, 4.77, 23.14], [2.33, 5.21, 23.7], [0.83, 11.33, 23.7], [5.29, 11.66, 23.78], [4.65, 5.42, 23.75], [0.28, 4.28, 24.38], [2.92, 10.56, 24.24], [2.83, 3.06, 24.35], [0.48, 9.37, 24.84], [4.83, 8.11, 24.86], [5.24, 1.91, 24.81], [0.84, 2.12, 24.99], [2.55, 8.47, 25.12], [5.99, 8.82, 25.8], [3.91, 2.59, 25.47], [2.58, 6.28, 25.58], [0.54, 12.45, 25.6], [5.02, 12.21, 26.05], [4.87, 5.95, 26.04], [6.6, 7.5, 26.6], [3.18, 1.3, 26.17], [5.31, 10.02, 26.65], [4.28, 3.83, 26.41], [1.89, 10.47, 39.12], [0.59, 11.99, 39.24], [3.86, 10.46, 39.0], [5.83, 10.56, 38.64], [6.05, 0.94, 38.56], [3.86, 12.16, 37.62], [3.78, 2.68, 37.55], [2.43, 1.15, 37.42], [5.8, 2.68, 37.35], [1.12, 2.76, 37.08], [1.08, 12.1, 37.09], [5.65, 1.16, 35.86], [5.62, 10.5, 35.88], [4.26, 12.09, 35.6], [0.93, 10.53, 35.59], [2.95, 10.45, 35.28], [2.87, 1.14, 35.28], [0.8, 12.07, 34.13], [0.74, 2.73, 34.14], [6.11, 1.12, 33.83], [2.75, 2.69, 33.83], [4.76, 2.71, 33.53], [4.7, 12.07, 33.54], [2.63, 1.15, 32.36], [2.57, 10.47, 32.39], [1.21, 12.08, 32.11], [4.59, 10.53, 32.09], [6.59, 10.45, 31.78], [6.55, 1.15, 31.78], [4.48, 12.06, 30.59], [4.43, 2.76, 30.58], [3.06, 1.15, 30.37], [6.44, 2.65, 30.21], [1.76, 2.86, 29.99], [1.69, 12.01, 30.1], [6.45, 0.95, 28.9], [6.26, 10.57, 28.92], [4.83, 12.14, 28.49], [1.6, 10.43, 28.46], [3.61, 10.29, 28.29], [3.3, 0.99, 28.36], [1.41, 12.08, 27.36], [1.89, 4.23, 39.12], [0.59, 5.74, 39.24], [3.86, 4.21, 39.0], [5.83, 4.32, 38.64], [6.05, 7.18, 38.56], [3.86, 5.92, 37.62], [3.78, 8.93, 37.55], [2.43, 7.4, 37.42], [5.8, 8.93, 37.35], [1.12, 9.0, 37.08], [1.08, 5.85, 37.09], [5.65, 7.41, 35.86], [5.62, 4.26, 35.88], [4.26, 5.84, 35.6], [0.93, 4.29, 35.59], [2.95, 4.2, 35.28], [2.87, 7.38, 35.28], [0.8, 5.82, 34.13], [0.74, 8.97, 34.14], [6.11, 7.36, 33.83], [2.75, 8.94, 33.83], [4.76, 8.96, 33.53], [4.7, 5.83, 33.54], [2.63, 7.37, 32.4], [2.58, 4.23, 32.38], [1.22, 5.83, 32.11], [4.6, 4.27, 32.08], [6.6, 4.2, 31.77], [6.55, 7.4, 31.79], [4.49, 5.83, 30.63], [4.42, 9.02, 30.62], [3.07, 7.4, 30.4], [6.43, 8.89, 30.24], [1.75, 9.09, 30.07], [1.67, 5.79, 30.1], [6.38, 7.28, 28.83], [6.3, 4.4, 29.0], [4.85, 5.9, 28.5], [1.55, 4.26, 28.36], [3.58, 4.19, 28.41], [3.35, 7.31, 28.45], [1.49, 6.01, 27.35]], "relaxed_positions_A": [[1.58, 6.9, 7.01], [1.78, 0.65, 7.0], [0.39, 9.42, 6.84], [2.98, 3.18, 6.87], [1.71, 4.81, 7.57], [1.65, 11.05, 7.56], [3.74, 10.59, 7.8], [6.33, 4.35, 7.8], [0.77, 8.1, 7.71], [2.59, 1.86, 7.72], [5.97, 2.32, 8.51], [4.08, 8.55, 8.51], [1.82, 8.75, 8.83], [1.52, 2.51, 8.83], [3.91, 1.32, 8.55], [6.14, 7.56, 8.53], [6.33, 0.09, 9.2], [3.73, 6.33, 9.2], [1.38, 5.3, 9.78], [1.97, 11.54, 9.78], [4.23, 11.78, 9.61], [5.83, 5.54, 9.6], [2.75, 5.92, 10.44], [0.6, 12.17, 10.44], [5.97, 3.35, 10.39], [4.09, 9.59, 10.39], [1.71, 9.34, 10.97], [1.65, 3.1, 10.97], [3.37, 4.61, 11.17], [6.68, 10.86, 11.17], [2.44, 7.16, 11.41], [0.92, 0.92, 11.41], [4.31, 12.09, 11.93], [5.74, 5.85, 11.92], [3.34, 2.12, 12.21], [0.01, 8.36, 12.21], [4.99, 9.9, 12.4], [5.06, 3.65, 12.4], [0.65, 3.32, 12.88], [2.7, 9.57, 12.88], [3.96, 0.81, 12.95], [6.09, 7.05, 12.95], [2.5, 7.41, 13.62], [0.85, 1.17, 13.62], [5.29, 1.43, 13.7], [4.77, 7.67, 13.7], [0.44, 6.56, 14.1], [2.91, 0.32, 14.1], [2.91, 5.28, 14.3], [0.44, 11.52, 14.3], [4.77, 10.41, 14.7], [5.29, 4.16, 14.7], [0.85, 4.43, 14.77], [2.5, 10.67, 14.77], [6.09, 11.03, 15.45], [3.96, 4.79, 15.45], [2.7, 8.52, 15.52], [0.65, 2.27, 15.52], [5.06, 1.94, 16.0], [4.99, 8.19, 16.0], [0.01, 9.72, 16.19], [3.34, 3.47, 16.19], [5.72, 12.25, 16.44], [4.33, 6.0, 16.44], [0.98, 4.72, 17.03], [2.37, 10.96, 17.03], [6.7, 7.25, 17.28], [3.36, 1.0, 17.28], [1.64, 2.53, 17.47], [1.71, 8.78, 17.47], [4.0, 8.45, 17.95], [6.06, 2.2, 17.95], [0.61, 5.93, 18.02], [2.74, 12.18, 18.02], [5.86, 0.05, 18.69], [4.2, 6.29, 18.69], [1.94, 6.56, 18.76], [1.41, 0.31, 18.76], [3.79, 11.69, 19.17], [6.27, 5.44, 19.17], [6.27, 10.4, 19.37], [3.79, 4.16, 19.37], [1.41, 3.05, 19.77], [1.94, 9.29, 19.77], [4.2, 9.55, 19.84], [5.86, 3.31, 19.84], [2.74, 3.67, 20.51], [0.61, 9.91, 20.51], [6.06, 1.16, 20.58], [4.0, 7.4, 20.58], [1.71, 7.07, 21.06], [1.64, 0.82, 21.06], [3.36, 2.35, 21.24], [0.0, 8.61, 21.29], [2.36, 4.9, 21.47], [0.98, 11.15, 21.48], [4.35, 9.83, 22.07], [5.72, 3.6, 22.09], [3.34, 12.36, 22.31], [0.06, 6.1, 22.46], [4.94, 7.64, 22.56], [5.06, 1.41, 22.53], [0.64, 1.08, 23.06], [2.69, 7.4, 23.04], [3.94, 11.04, 23.06], [6.04, 4.79, 23.13], [2.38, 5.18, 23.7], [0.81, 11.33, 23.7], [5.26, 11.66, 23.8], [4.68, 5.45, 23.76], [0.33, 4.26, 24.31], [2.87, 10.52, 24.17], [2.85, 2.99, 24.26], [0.44, 9.35, 24.74], [4.8, 8.14, 24.89], [5.24, 1.9, 24.83], [0.85, 2.12, 24.99], [2.5, 8.45, 25.09], [6.0, 8.83, 25.78], [3.88, 2.58, 25.45], [2.49, 6.27, 25.54], [0.6, 12.44, 25.56], [5.1, 12.25, 26.1], [4.82, 5.99, 26.08], [6.66, 7.53, 26.56], [3.13, 1.31, 26.18], [5.46, 10.07, 26.7], [4.15, 3.88, 26.34], [1.95, 10.52, 39.15], [0.65, 12.04, 39.27], [3.92, 10.51, 39.03], [5.89, 10.62, 38.67], [6.11, 0.99, 38.59], [3.93, 12.21, 37.65], [3.85, 2.74, 37.59], [2.49, 1.21, 37.45], [5.87, 2.74, 37.39], [1.18, 2.81, 37.11], [1.14, 12.15, 37.12], [5.71, 1.22, 35.89], [5.69, 10.56, 35.91], [4.32, 12.14, 35.63], [0.99, 10.58, 35.62], [3.01, 10.5, 35.31], [2.93, 1.19, 35.31], [0.86, 12.12, 34.16], [0.8, 2.78, 34.17], [6.17, 1.17, 33.87], [2.81, 2.75, 33.87], [4.82, 2.77, 33.56], [4.76, 12.12, 33.58], [2.69, 1.2, 32.4], [2.64, 10.52, 32.39], [1.29, 12.13, 32.13], [4.65, 10.56, 32.09], [6.66, 10.51, 31.81], [6.62, 1.2, 31.79], [4.54, 12.12, 30.6], [4.52, 2.81, 30.61], [3.12, 1.23, 30.4], [6.54, 2.72, 30.26], [1.87, 2.96, 30.05], [1.78, 12.07, 30.11], [6.5, 1.01, 28.93], [6.36, 10.65, 28.93], [4.91, 12.2, 28.51], [1.68, 10.54, 28.44], [3.69, 10.32, 28.31], [3.38, 1.09, 28.41], [1.54, 12.25, 27.35], [1.95, 4.28, 39.15], [0.65, 5.8, 39.27], [3.92, 4.27, 39.03], [5.89, 4.37, 38.67], [6.11, 7.23, 38.59], [3.93, 5.97, 37.65], [3.85, 8.98, 37.59], [2.49, 7.45, 37.45], [5.87, 8.98, 37.39], [1.18, 9.06, 37.11], [1.14, 5.91, 37.12], [5.71, 7.46, 35.89], [5.69, 4.32, 35.91], [4.32, 5.9, 35.63], [0.99, 4.34, 35.62], [3.01, 4.26, 35.31], [2.93, 7.44, 35.31], [0.86, 5.88, 34.16], [0.8, 9.03, 34.17], [6.17, 7.41, 33.87], [2.81, 8.99, 33.87], [4.82, 9.01, 33.56], [4.76, 5.88, 33.58], [2.7, 7.44, 32.43], [2.65, 4.29, 32.4], [1.29, 5.89, 32.14], [4.66, 4.31, 32.1], [6.67, 4.26, 31.79], [6.62, 7.45, 31.8], [4.57, 5.9, 30.63], [4.52, 9.05, 30.61], [3.13, 7.46, 30.44], [6.54, 8.98, 30.27], [1.86, 9.2, 30.12], [1.78, 5.85, 30.13], [6.41, 7.38, 28.86], [6.36, 4.43, 29.02], [4.92, 5.94, 28.51], [1.61, 4.38, 28.41], [3.64, 4.21, 28.44], [3.43, 7.4, 28.47], [1.56, 6.16, 27.4]], "largest_force_eV_per_A": 0.072}, "run_times": ["structure search with the learned potential PET-MAD and D3 (212 atoms): 1,322 s on 16 vCPUs (AMD EPYC).", "r²SCAN+rVV10 potentials and edges of a bulk crystal in our DFT code (32 atoms): 22 s on 16 vCPUs (Intel Xeon).", "HSE06 band edges of a bulk crystal in our DFT code (32 atoms): 7 s on 60 vCPUs (AMD EPYC).", "r²SCAN+rVV10 relaxation of a slab in our DFT code, 7 runs (84 to 212 atoms): 111 to 1,972 s each on 16 vCPUs (AMD EPYC, Intel Xeon).", "r²SCAN+rVV10 single point of a slab in our DFT code, 3 runs (212 atoms): 339 to 659 s each on 60 vCPUs (AMD EPYC, Intel Xeon).", "r²SCAN+rVV10 single point of a slab in our DFT code, 4 runs (84 to 128 atoms): 80 to 239 s each on 16 vCPUs (AMD EPYC)."]}